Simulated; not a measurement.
{"material": "Pm-3m ZrRu(110) on I4mm BaSrTi₂O₆(100) [perovskite (110)]", "family": "metals on semiconductors and insulators", "design": {"substrate": "BaSrTi2O6", "film": "ZrRu", "fit": 1}, "method": "One abrupt interface between two stoichiometric slabs in vacuum, at 0 K, with the film strained to the substrate. Indices are on the axes of each space group's standard setting. Each crystal was relaxed beforehand in r²SCAN+rVV10 in VASP. The learned potential PET-MAD ranked its faces and endings, and with D3 chose the arrangement, and but for magnetic metals and some other magnets set the film's thinning and inner displacements and each slab's far face, which DFT holds as they are. r²SCAN+rVV10 in our DFT code (PAW, 480 eV, dipole correction) relaxed up to 6 Å on each side of the interface, and the same atoms of each slab alone, for up to three pairs of endings. The values are those of the pair with the highest work of separation less the cost of its two cuts, which is the potential's less what the bare slabs gain in DFT. Band edges are those of the unstrained bulk crystals in HSE06, plus any spin–orbit shift from r²SCAN in VASP, lined up by the atoms' potentials in each slab's middle, and followed to the interface along any field there.", "check_against_measurements": {"summary": "The barriers were compared with published measurements on 249 pairs, whatever face was measured and with a pair's two barriers related by its measured gap, and were 0.45 eV off for electrons and 0.53 for holes (root mean square), with the largest misses on wide gaps. Their differences between two substrates under one metal beat predicting none, though for electrons only narrowly without the gaps of over 5 eV, but those between two metals on one substrate didn't: they were 0.44 eV off against 0.38, though 70% of those measured at 0.2 eV or more had the right sign. The works were compared with those of 62 pairs, mostly from liquid drops on ceramics or glass and then raised by 28% (the median by which the solid metals' calculated surface energies exceed their liquids' measured surface tensions), and were 0.76 J/m² too high on average, most of all on nitrides, SiC and diamond, and their differences were worse than predicting none (1.04 against 0.54 J/m²). The dipole is unchecked. Where two metals' barriers were calculated to differ by 0.65 eV or more, the measured difference was typically a third of that, so a ranking of metals is the calculation's, and may not hold in real contacts. The 25 electron barriers that were calculated at 0.6 eV or less, with 1.5 eV or more for holes, were 0.5 eV too low on average. About a fifth of the library was added after this comparison: most of its magnets, ordered alloys and semimetals, every crystal of over 24 atoms, and those with Pr, Nd or a noble gas. Eleven electron barriers with those metals, seven of them Cr's, were then 0.77 eV off, or 0.43 without Cr on BN, which was 2.2 eV too low. Three more were stopped unfinished.", "properties": {"electron barrier": {"bar": "missed, with an error in a change of substrate of 0.63 eV, against a bar of 0.40 and 1.31 for predicting no change", "least_change_taken_as_resolved": "0.65 eV"}, "hole barrier": {"bar": "missed, with an error in a change of substrate of 0.80 eV, against a bar of 0.40 and 1.71 for predicting no change", "least_change_taken_as_resolved": "0.8 eV"}}, "failed": {"a barrier's change between two metals on one substrate": "an error of 0.44 eV, against a bar of 0.40 and 0.38 for predicting no change", "work of separation": "an error in a change of 1.04 J/m², against a bar of 0.45 and 0.54 for predicting no change"}}, "known_limit": "Against measurements of liquid metals on crystals with a gap, this method's works of separation did worse than predicting no change. They are those of ideal, clean faces, and can be many times the measured ones, above all on diamond, SiC and nitrides. Our DFT code often warns that a k-mesh, which is shifted off Γ, lacks the crystal's symmetry. For 107 bulk crystals with that warning, the HSE06 gaps were within 0.1 eV of VASP's. Its effect on the slabs is untested.", "warnings": ["BaSrTi₂O₆ is a small ordered cell, which stands for a crystal whose mixed atoms are usually disordered. Its gap and band edges may differ from a random one's by a few tenths of an eV.", "Nothing tests how far the two crystals would react in time, or whether this interface could be grown. Other faces, endings or oxygen contents can give very different values."], "caution": "Some of these results are doubtful; see the notes after them.", "substrate": {"formula": "BaSrTi2O6", "space_group": "I4mm", "lattice_lengths_A": [5.577, 5.577, 7.928], "face": "(100)", "cells_in_the_ending": 1, "outer_planes_before_relaxing": "O₂, BaSrTi₂O₂ at 1.4 Å, O₄ at 2.8 Å (the cut goes through a plane of O₄, and leaves it partly filled, with O₂)", "on_the_relaxed_bare_face": "each element's outermost atom lies at a depth of 0.0 Å for O, 0.9 Å for Ba, 1.1 Å for Sr and 1.2 Å for Ti", "hse06_gap_eV": 3.31, "r2scan_rvv10_gap_without_spin_orbit_coupling_eV": 2.23, "spin_orbit_coupling_included": true, "bare_ionisation_energy_eV": 7.02, "bare_electron_affinity_eV": 3.72}, "film": {"formula": "ZrRu", "space_group": "Pm-3m", "lattice_lengths_A": [3.254, 3.254, 3.254], "face": "(110)", "cells_in_the_ending": 1, "outer_planes_before_relaxing": "ZrRu, ZrRu at 2.3 Å", "on_the_relaxed_bare_face": "each element's outermost atom lies at a depth of 0.0 Å for Zr and 0.3 Å for Ru", "note": "The lattice lengths are the unstrained crystal's, and the bare levels the strained film's.", "bare_work_function_eV": 4.31}, "fit": "3 cells of ZrRu(110) on 1 of BaSrTi₂O₆(100), with [1-11] along [010], in 44.2 Å² and 100 atoms; the film is strained by −0.5% and −1.1% in the plane and +0.8% along its normal", "values": {"electron_barrier_eV": 0.1, "hole_barrier_eV": 3.21, "work_of_separation_J_per_m2": 2.27, "shortest_distance_across_A": 2.01, "interface_dipole_eV": 0.5}, "standard_errors": {"electron_barrier_eV": 0.2, "hole_barrier_eV": 0.2, "interface_dipole_eV": 0.2}, "definitions": {"electron_barrier_eV": "The substrate's conduction edge less the Fermi level.", "hole_barrier_eV": "The Fermi level less the substrate's valence edge.", "work_of_separation_J_per_m2": "The energy to part the interface into two relaxed slabs, with the film still strained.", "shortest_distance_across_A": "The shortest distance between an atom of the substrate and one of the film.", "interface_dipole_eV": "How far joining raises the film's levels against the substrate's, from where a common vacuum level puts them.", "standard_errors": "Rough allowances for tied endings, a field in a slab, charge in r²SCAN's bands or a semimetal's gap on the k-mesh. They aren't statistical, and leave out the method's own error."}, "search": ["the learned potential PET-MAD, with D3's dispersion, relaxed 32 placings, and has a work of separation of 2.39 J/m² for this one", "BaSrTi₂O₆ ends, before relaxing and in one cell of its face, in O₂, BaSrTi₂O₂ at 1.4 Å, O₄ at 2.8 Å (the cut goes through a plane of O₄, and leaves it partly filled, with O₂)", "ZrRu ends, before relaxing and in one cell of its face, in ZrRu, ZrRu at 2.3 Å", "BaSrTi₂O₆'s indices are on its ordered cell's axes, and its (100) is the (110) face of its parent perovskite"], "other_endings": [], "bonding": "shortest distance across 2.01 Å (Zr–O, the film's atom first); contacts within 1.17 times their covalent radii and 0.7 Å of both atoms' shortest: Zr–O 9.0 per nm² at 2.01–2.22 Å, Ru–O 2.3 per nm² at 2.18 Å, Ru–Ti 2.3 per nm² at 3.12 Å, Ru–Ba 2.3 per nm² at 3.21 Å", "structure": {"cell_A": [[5.577, 0.0, 0.0], [0.0, 7.928, 0.0], [0.0, 0.0, 44.8]], "symbols": "O O Ba Sr Ti Ti O O O O O O Ba Sr Ti Ti O O O O O O Ba Sr Ti Ti O O O O O O Ba Sr Ti Ti O O O O O O Ba Sr Ti Ti O O O O O O Ba Sr Ti Ti O O O O O O Ba Sr Ti Ti O O O O Zr Ru Zr Ru Zr Ru Zr Ru Zr Ru Zr Ru Zr Ru Zr Ru Zr Ru Zr Ru Zr Ru Zr Ru Zr Ru Zr Ru Zr Ru", "substrate_atoms": 70, "positions_from_the_learned_potential_A": [[1.21, 2.05, 7.29], [4.34, 5.78, 7.29], [5.57, 7.88, 8.22], [5.55, 3.92, 8.46], [3.04, 5.9, 8.46], [2.51, 1.96, 8.45], [2.77, 7.87, 8.34], [2.8, 3.89, 8.45], [4.06, 5.95, 9.95], [1.21, 5.86, 9.65], [1.5, 1.87, 9.94], [4.34, 1.91, 9.67], [2.77, 3.93, 11.22], [2.8, 7.92, 11.21], [5.52, 1.98, 11.18], [0.05, 5.98, 11.18], [5.57, 3.87, 11.17], [0.02, 7.84, 11.19], [1.4, 1.91, 12.58], [4.18, 1.91, 12.58], [4.19, 5.87, 12.59], [1.39, 5.87, 12.59], [0.0, 7.89, 13.98], [0.0, 3.95, 13.98], [2.79, 5.95, 13.98], [2.79, 1.98, 13.98], [2.79, 7.84, 13.98], [2.79, 3.88, 13.98], [4.19, 5.87, 15.37], [1.39, 5.87, 15.37], [1.4, 1.91, 15.38], [4.18, 1.91, 15.38], [2.79, 3.93, 16.77], [2.79, 7.92, 16.77], [0.0, 1.98, 16.77], [0.0, 5.95, 16.77], [0.0, 3.88, 16.77], [0.0, 7.84, 16.77], [1.4, 1.91, 18.16], [4.18, 1.91, 18.16], [4.19, 5.87, 18.17], [1.39, 5.87, 18.17], [0.0, 7.89, 19.56], [0.0, 3.95, 19.56], [2.79, 5.95, 19.56], [2.79, 1.98, 19.56], [2.79, 7.84, 19.56], [2.79, 3.88, 19.56], [4.15, 5.9, 21.02], [1.36, 5.87, 20.94], [1.42, 1.91, 21.05], [4.19, 1.93, 21.0], [2.79, 3.95, 22.3], [2.81, 7.85, 22.28], [5.58, 1.9, 22.32], [0.02, 5.94, 22.36], [0.0, 3.9, 22.43], [5.56, 7.89, 22.37], [1.29, 1.88, 23.96], [4.12, 1.82, 23.84], [4.28, 5.93, 23.91], [1.54, 6.03, 23.62], [5.57, 7.83, 25.27], [5.5, 3.92, 24.95], [2.71, 5.82, 25.16], [2.79, 2.01, 25.06], [2.79, 7.83, 25.6], [2.85, 3.9, 25.03], [1.08, 5.65, 26.07], [3.43, 2.04, 26.87], [2.99, 0.1, 37.51], [0.21, 0.1, 37.24], [4.85, 6.71, 35.16], [3.92, 1.41, 35.14], [2.99, 0.1, 32.81], [0.2, 0.1, 32.81], [4.81, 6.71, 30.43], [3.91, 1.44, 30.47], [2.97, 0.08, 27.78], [0.26, 0.09, 28.43], [4.85, 2.74, 37.51], [2.07, 2.74, 37.24], [1.14, 1.42, 35.16], [0.2, 4.06, 35.14], [4.85, 2.74, 32.81], [2.06, 2.74, 32.81], [1.18, 1.38, 30.47], [0.19, 4.05, 30.53], [4.83, 2.73, 28.26], [1.96, 2.76, 28.32], [1.13, 5.39, 37.51], [3.92, 5.38, 37.24], [2.99, 4.06, 35.16], [2.06, 6.7, 35.14], [1.13, 5.38, 32.81], [3.92, 5.38, 32.81], [2.96, 4.1, 30.48], [2.07, 6.7, 30.51], [1.12, 5.37, 28.05], [3.91, 5.38, 28.31]], "relaxed_positions_A": [[1.21, 2.05, 7.29], [4.34, 5.78, 7.29], [5.57, 7.88, 8.22], [5.55, 3.92, 8.46], [3.04, 5.9, 8.46], [2.51, 1.96, 8.45], [2.77, 7.87, 8.34], [2.8, 3.89, 8.45], [4.06, 5.95, 9.95], [1.21, 5.86, 9.65], [1.5, 1.87, 9.94], [4.34, 1.91, 9.67], [2.77, 3.93, 11.22], [2.8, 7.92, 11.21], [5.52, 1.98, 11.18], [0.05, 5.98, 11.18], [5.57, 3.87, 11.17], [0.02, 7.84, 11.19], [1.4, 1.91, 12.58], [4.18, 1.91, 12.58], [4.19, 5.87, 12.59], [1.39, 5.87, 12.59], [0.0, 7.89, 13.98], [0.0, 3.95, 13.98], [2.79, 5.95, 13.98], [2.79, 1.98, 13.98], [2.79, 7.84, 13.98], [2.79, 3.88, 13.98], [4.19, 5.87, 15.37], [1.39, 5.87, 15.37], [1.4, 1.91, 15.38], [4.18, 1.91, 15.38], [2.79, 3.93, 16.77], [2.79, 7.92, 16.77], [0.0, 1.98, 16.77], [0.0, 5.95, 16.77], [0.0, 3.88, 16.77], [0.0, 7.84, 16.77], [1.4, 1.91, 18.16], [4.18, 1.91, 18.16], [4.19, 5.87, 18.17], [1.39, 5.87, 18.17], [0.0, 7.89, 19.56], [0.0, 3.95, 19.56], [2.79, 5.95, 19.56], [2.79, 1.98, 19.56], [2.79, 7.84, 19.56], [2.79, 3.88, 19.56], [4.13, 5.9, 21.01], [1.33, 5.86, 20.91], [1.42, 1.9, 21.03], [4.2, 1.93, 21.0], [2.81, 3.96, 22.32], [2.83, 7.82, 22.31], [5.59, 1.91, 22.29], [0.06, 5.95, 22.39], [0.0, 3.87, 22.41], [5.55, 7.88, 22.35], [1.34, 1.85, 23.91], [4.17, 1.81, 23.86], [4.27, 5.92, 23.93], [1.5, 6.01, 23.6], [5.61, 7.81, 25.23], [5.57, 3.92, 24.91], [2.81, 5.77, 25.32], [2.81, 1.97, 25.05], [2.8, 7.85, 25.58], [2.85, 3.86, 25.03], [1.13, 5.64, 26.08], [3.33, 2.06, 26.89], [2.93, 0.15, 37.49], [0.15, 0.15, 37.23], [4.79, 6.76, 35.14], [3.86, 1.47, 35.12], [2.93, 0.15, 32.79], [0.14, 0.15, 32.79], [4.77, 6.77, 30.44], [3.85, 1.48, 30.51], [2.96, 0.09, 27.79], [0.18, 0.15, 28.42], [4.79, 2.8, 37.49], [2.0, 2.79, 37.23], [1.07, 1.47, 35.14], [0.14, 4.11, 35.12], [4.79, 2.79, 32.79], [2.0, 2.79, 32.79], [1.11, 1.44, 30.45], [0.12, 4.11, 30.52], [4.75, 2.82, 28.24], [1.85, 2.83, 28.3], [1.07, 5.44, 37.49], [3.86, 5.43, 37.23], [2.93, 4.11, 35.14], [2.0, 6.75, 35.12], [1.07, 5.43, 32.79], [3.86, 5.43, 32.79], [2.9, 4.13, 30.47], [2.02, 6.75, 30.52], [1.06, 5.41, 28.07], [3.84, 5.45, 28.25]], "largest_force_eV_per_A": 0.069}, "notes_on_the_results": {"warnings": ["BaSrTi₂O₆'s bare levels, and so the dipole, are those of its partly filled plane, and may be far from a real surface's. So may the line-up, where the crystals hardly bond.", "The Fermi level has reached r²SCAN's own conduction band, whose carriers hold it back, so the barriers are less sure. The edges are read just behind the relaxed atoms."]}, "run_times": ["structure search with the learned potential PET-MAD and D3 (100 atoms): 241 s on 16 vCPUs (AMD EPYC).", "r²SCAN+rVV10 potentials and edges of a bulk crystal in our DFT code (10 atoms): 10 s on 16 vCPUs (AMD EPYC).", "HSE06 band edges of a bulk crystal in our DFT code (10 atoms): 11 s on 16 vCPUs (AMD EPYC).", "r²SCAN+rVV10 relaxation of a slab in our DFT code, 3 runs (30 to 100 atoms): 65 to 364 s each on 16 vCPUs (AMD EPYC).", "r²SCAN+rVV10 single point of a slab in our DFT code, 3 runs (30 to 100 atoms): 24 to 177 s each on 16 vCPUs (AMD EPYC)."]}